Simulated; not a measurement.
{"formula": "Zr5SbP2", "space_group": "I4/mcm", "property": "Bader charges", "method": {"name": "r²SCAN, with Bader's analysis of the density", "program": "our DFT code", "known_error": "In our tests on over 100 crystals, our DFT code's and VASP's mean charges of an element differed by 0.01 e in the median, and by about 0.3 e at most, in perchlorates, where our DFT code's match a calculation with all the electrons."}, "notes": ["A Bader charge is not an oxidation state: in a salt it's usually smaller, and in an alloy it also counts how the atoms share the space.", "Our own script averages the atoms' charges, and gives any maximum of the density on a bond between two like atoms of a non-metal or metalloid to those atoms.", "Electrons between the atoms, as in an electride, count as an atom's unless the density has a maximum there.", "The values leave out spin–orbit coupling."], "values": {"mean_charges_e": {"Zr": 1.11, "Sb": -1.87, "P": -1.85}, "mean_basin_volumes_Å3": {"Zr": 16.7, "Sb": 30.6, "P": 21.0}}, "structure": {"cell": {"a": 7.031, "c": 12.626}, "sites": [["Zr", "4c", 0, 0, 0], ["Zr", "16l", 0.1576, 0.6576, 0.1394], ["Sb", "4a", 0, 0, 0.25], ["P", "8h", 0.3574, 0.8574, 0]], "relaxed_in": "r²SCAN", "starting_structure": "a guess, made by putting other elements into another crystal's structure, and relaxing or resizing it with learned potentials"}, "ground_state": {"method": "r²SCAN", "program": "our DFT code", "energy_above_hull_meV_per_atom": 0, "magnetic_order": "none"}, "run_times": {"this_property": ["Our DFT code, r²SCAN single point with Bader charges (16 atoms, 288 k-points): 47 s on 4 vCPUs (AMD EPYC)."]}}